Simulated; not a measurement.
{"material": "amorphous Si₆₂Al₃₁Y₇ oxynitride with 26% N", "family": "silicate, aluminate and oxynitride glasses", "design": {"Al": 31, "Mg": 0, "Sr": 0, "La": 0, "Y": 7, "Sc": 0, "Ta": 0, "Ti": 0, "nitrogen": 26}, "nominal_atomic_percent": {"Si": 23.83, "Al": 11.91, "Y": 2.69, "O": 45.56, "N": 16.01}, "method": "One small cell of this glass, which a learned potential quenched from the melt. r²SCAN in the DFT code relaxed the atoms without spin, in a cell whose volume the potential had set, and HSE06 was run on the result. A gap lies between a cell's highest filled and lowest empty levels at Γ, so tail and defect states count. The formation energy is from the elements' crystals and O₂ and N₂ molecules, with no correction. The quench is many orders of magnitude faster than any real melt's, and the glass has no hydrogen or pores, so a deposited film may be denser or lighter. This composition may crystallise, unmix or lose nitrogen when it is really melted.", "check_against_measurements": "None of these values has been checked against measurements.", "atoms_in_the_cell": {"Al": 10, "N": 12, "O": 36, "Si": 18, "Y": 2}, "shows_crystalline_order": false, "formation_energy_ev_per_atom": -2.512, "r2scan_gap_ev": 3.926, "hse06_gap_ev": 4.9, "relaxation": {"converged": true, "steps": 7, "energy_change_ev": -0.093, "largest_force_left_ev_per_angstrom": 0.054}, "structure_from_the_learned_potential": {"cubic_cell_side_angstrom": 9.932, "positions_angstrom": {"Al": [[5.058, 8.77, 6.102], [0.288, 7.125, 2.062], [8.413, 3.103, 6.244], [6.589, 9.166, 3.289], [0.03, 2.925, 3.794], [2.931, 3.893, 3.808], [3.525, 0.602, 4.523], [9.839, 1.61, 8.743], [6.989, 3.462, 1.803], [0.261, 0.42, 5.966]], "N": [[1.219, 2.54, 9.716], [2.165, 5.962, 6.32], [1.373, 3.883, 4.614], [1.479, 6.427, 0.799], [5.117, 0.36, 3.247], [3.275, 4.597, 9.49], [6.721, 5.301, 1.871], [0.126, 6.668, 8.038], [6.189, 8.855, 7.518], [9.664, 0.63, 0.346], [0.948, 8.418, 5.805], [9.295, 4.752, 6.203]], "O": [[6.611, 8.829, 5.047], [1.095, 8.357, 2.928], [8.099, 9.417, 2.419], [6.846, 5.467, 4.496], [4.165, 6.571, 1.185], [2.946, 4.628, 2.288], [6.038, 3.089, 3.643], [9.01, 6.449, 3.047], [1.937, 8.117, 8.48], [3.627, 2.573, 8.221], [6.007, 3.44, 8.906], [6.676, 3.391, 6.096], [8.471, 2.55, 7.985], [1.634, 0.555, 4.635], [0.97, 0.898, 7.519], [5.848, 7.86, 2.367], [4.475, 7.181, 5.914], [3.267, 8.739, 4.044], [9.491, 7.962, 0.561], [4.594, 9.226, 9.655], [7.287, 9.495, 9.85], [3.967, 0.224, 6.21], [9.322, 1.98, 5.217], [5.547, 2.453, 1.424], [3.623, 2.262, 3.674], [8.094, 3.231, 0.488], [6.251, 7.143, 9.756], [4.657, 4.972, 7.314], [1.451, 3.738, 7.432], [2.424, 0.448, 0.946], [7.95, 7.095, 6.553], [0.75, 2.058, 2.49], [8.475, 3.828, 3.124], [8.636, 9.755, 6.549], [7.883, 5.117, 8.444], [4.321, 4.637, 4.917]], "Si": [[0.775, 7.281, 9.45], [4.557, 3.948, 8.538], [8.73, 5.902, 7.296], [7.516, 8.646, 6.488], [3.855, 5.774, 6.168], [2.92, 5.496, 0.96], [5.984, 4.16, 4.888], [7.84, 5.388, 3.179], [1.057, 4.585, 6.083], [1.078, 1.414, 1.07], [5.07, 1.963, 2.866], [2.222, 3.418, 8.793], [7.61, 3.619, 8.964], [1.347, 7.339, 6.997], [1.653, 8.818, 4.358], [5.848, 6.61, 1.313], [6.06, 8.675, 9.162], [8.582, 9.439, 0.874]], "Y": [[3.734, 8.842, 1.805], [3.012, 0.363, 8.382]]}}, "structure_relaxed_by_dft": {"cubic_cell_side_angstrom": 9.932, "positions_angstrom": {"Al": [[5.061, 8.793, 6.09], [0.27, 7.126, 2.082], [8.4, 3.108, 6.228], [6.614, 9.153, 3.288], [0.04, 2.893, 3.784], [2.923, 3.878, 3.788], [3.514, 0.601, 4.526], [9.842, 1.624, 8.736], [7.005, 3.46, 1.769], [0.254, 0.412, 5.972]], "N": [[1.266, 2.495, 9.707], [2.15, 5.958, 6.321], [1.371, 3.868, 4.606], [1.496, 6.456, 0.823], [5.145, 0.356, 3.284], [3.273, 4.601, 9.495], [6.735, 5.292, 1.852], [0.12, 6.666, 8.045], [6.185, 8.841, 7.515], [9.65, 0.627, 0.327], [0.954, 8.428, 5.818], [9.296, 4.744, 6.197]], "O": [[6.619, 8.808, 5.048], [1.066, 8.359, 2.949], [8.127, 9.439, 2.429], [6.858, 5.465, 4.489], [4.182, 6.569, 1.195], [2.939, 4.625, 2.275], [6.011, 3.114, 3.666], [9.006, 6.435, 3.079], [1.932, 8.123, 8.476], [3.639, 2.611, 8.185], [6.002, 3.479, 8.945], [6.664, 3.404, 6.106], [8.47, 2.572, 7.972], [1.621, 0.545, 4.637], [0.967, 0.909, 7.507], [5.885, 7.865, 2.341], [4.445, 7.212, 5.91], [3.258, 8.757, 4.032], [9.486, 7.955, 0.574], [4.588, 9.238, 9.644], [7.265, 9.473, 9.871], [3.954, 0.23, 6.222], [9.297, 1.977, 5.206], [5.604, 2.398, 1.437], [3.622, 2.254, 3.642], [8.123, 3.215, 0.468], [6.238, 7.13, 9.742], [4.68, 5.032, 7.318], [1.441, 3.729, 7.433], [2.403, 0.4, 0.947], [7.95, 7.08, 6.546], [0.755, 2.025, 2.484], [8.461, 3.805, 3.108], [8.632, 9.74, 6.562], [7.884, 5.129, 8.454], [4.306, 4.663, 4.922]], "Si": [[0.775, 7.292, 9.459], [4.56, 3.974, 8.525], [8.729, 5.894, 7.296], [7.513, 8.634, 6.488], [3.834, 5.802, 6.166], [2.929, 5.514, 0.959], [5.972, 4.181, 4.9], [7.841, 5.368, 3.172], [1.057, 4.572, 6.078], [1.07, 1.386, 1.064], [5.1, 1.958, 2.885], [2.227, 3.423, 8.788], [7.616, 3.629, 8.966], [1.337, 7.344, 7.001], [1.656, 8.817, 4.363], [5.866, 6.608, 1.305], [6.047, 8.665, 9.157], [8.57, 9.442, 0.871]], "Y": [[3.757, 8.841, 1.809], [2.984, 0.393, 8.426]]}}, "run_times": ["a learned potential's quench at 7 K/ps in LAMMPS, 4 melts to a run, 4 runs (398 to 401 atoms): 4,407 to 5,188 s each on 4 vCPUs (AMD EPYC).", "a learned potential's quench of 6 small cells in LAMMPS (81 atoms): 313 s on 4 vCPUs (AMD EPYC).", "r²SCAN relaxation, 6 runs (78 to 83 atoms): 20 to 56 s each on 16 vCPUs (AMD EPYC, Intel Xeon).", "r²SCAN single point, 6 runs (78 to 83 atoms): 7 to 10 s each on 16 vCPUs (AMD EPYC, Intel Xeon).", "HSE06 single point, 6 runs (78 to 83 atoms): 17 to 35 s each on 16 vCPUs (AMD EPYC, Intel Xeon)."]}